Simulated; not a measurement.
{"series": "A free film of a compound in the phase wurtzite (P6₃mc) with (0001) faces, 6 layers of cations thick, in a 2×2 cell, at its crystal's own lattice, with 1 × (Cl⁻ added on the polarisation's positive face and H⁺ added on its negative one) in the cell", "what_changes": "the compound", "about": "These values are gathered from the members' own records, and the series may have further members that aren't given here. A pair of members is compared in the methods that have both. The methods disagree on it if two put it in opposite orders, each by more than any stated margin, and it's otherwise too close to tell if one is within that margin. Signs are counted likewise. A percentage is null where the mean size is within the margin. Agreement between methods doesn't show that they're right.", "quantities": [{"quantity": "the film's energy over the compound's usual crystal, against free HCl at 0 K, in meV per cation", "methods_and_checks": ["Single points, in VASP unless another code is named, on r²SCAN+rVV10 structures that the learned potential PET-MAD searched, at 0 K with static nuclei. One-shot HSE06 is HSE06's energy and levels on r²SCAN+rVV10's orbitals, without self-consistency. It hasn't been checked against measurements. A search with twice the effort, from another seed, found a lower form, by over 0.02 J/m², in 3 of 34 films with an ending or moved ions that keep their phase. The largest gain was 0.09 J/m², or 8% of their mean surface energy. The records give the forms so found, but a film with no such start may have missed as much."], "members": [{"member": "AlN", "note": "It has left its phase, as it was cut. The bare film that its change counts from is only metastable, 0.69 J/m² over one that has left the phase, in r²SCAN+rVV10.", "r²SCAN+rVV10": 308.5, "r²SCAN": 274.2, "PBEsol": 279.6, "LDA": 292.1, "one-shot HSE06": 265.3, "HSE06": 264.7}, {"member": "GaN", "note": "A film that we count as having left this phase is 0.37 J/m² lower in r²SCAN+rVV10. Its faces have over 11 μC/cm² of uncancelled charge. The gap of the film is closed in r²SCAN+rVV10, so electrons may have moved between its faces or into empty states. Its k-mesh is then too coarse, so its energies and the vacuum's step are unsure, and no band edge is given. A triplet of the film lies 0.48 eV lower in r²SCAN+rVV10. The values are those without spin. Any faces with which it leaves its phase are passed over, so its faces needn't be those that it has at other thicknesses.", "r²SCAN+rVV10": 396.4, "r²SCAN": 362.8, "PBEsol": 340.8, "LDA": 356.1}, {"member": "ZnO", "note": "Its faces have over 11 μC/cm² of uncancelled charge. The gap of the film is closed in r²SCAN+rVV10, so electrons may have moved between its faces or into empty states. Its k-mesh is then too coarse, so its energies and the vacuum's step are unsure, and no band edge is given. The bare film that its change counts from is only metastable, 0.14 J/m² over one that has left the phase, in r²SCAN+rVV10.", "r²SCAN+rVV10": 180.1, "r²SCAN": 156.1, "PBEsol": 136.1, "LDA": 139.0}], "agreement": {"margin": 3.0, "all methods": {"on_each_member's_sign": {"agree": 3, "disagree": 0}, "on_each_pair's_order": {"agree": 3, "disagree": 0}}, "r²SCAN against r²SCAN+rVV10": {"on_each_member's_sign": {"agree": 3, "disagree": 0}, "on_each_pair's_order": {"agree": 3, "disagree": 0}, "mean_difference": -30.6, "mean_absolute_difference_as_percent_of_the_mean_size": 10.4, "mean_absolute_difference_in_changes_between_members_as_percent_of_their_mean_size": 4.8}, "PBEsol against r²SCAN+rVV10": {"on_each_member's_sign": {"agree": 3, "disagree": 0}, "on_each_pair's_order": {"agree": 3, "disagree": 0}, "mean_difference": -42.8, "mean_absolute_difference_as_percent_of_the_mean_size": 14.5, "mean_absolute_difference_in_changes_between_members_as_percent_of_their_mean_size": 12.3}, "LDA against r²SCAN+rVV10": {"on_each_member's_sign": {"agree": 3, "disagree": 0}, "on_each_pair's_order": {"agree": 3, "disagree": 0}, "mean_difference": -32.6, "mean_absolute_difference_as_percent_of_the_mean_size": 11.1, "mean_absolute_difference_in_changes_between_members_as_percent_of_their_mean_size": 11.4}}}, {"quantity": "the energy of the change from the bare film, against free HCl at 0 K, in eV for each pair of charges", "methods_and_checks": ["Single points, in VASP unless another code is named, on r²SCAN+rVV10 structures that the learned potential PET-MAD searched, at 0 K with static nuclei. One-shot HSE06 is HSE06's energy and levels on r²SCAN+rVV10's orbitals, without self-consistency. It hasn't been checked against measurements. A search with twice the effort, from another seed, found a lower form, by over 0.02 J/m², in 3 of 34 films with an ending or moved ions that keep their phase. The largest gain was 0.09 J/m², or 8% of their mean surface energy. The records give the forms so found, but a film with no such start may have missed as much."], "members": [{"member": "AlN", "note": "It has left its phase, as it was cut. The bare film that its change counts from is only metastable, 0.69 J/m² over one that has left the phase, in r²SCAN+rVV10.", "r²SCAN+rVV10": -9.247, "r²SCAN": -9.356, "PBEsol": -8.314, "LDA": -8.426}, {"member": "GaN", "note": "A film that we count as having left this phase is 0.37 J/m² lower in r²SCAN+rVV10. Its faces have over 11 μC/cm² of uncancelled charge. The gap of the film is closed in r²SCAN+rVV10, so electrons may have moved between its faces or into empty states. Its k-mesh is then too coarse, so its energies and the vacuum's step are unsure, and no band edge is given. A triplet of the film lies 0.48 eV lower in r²SCAN+rVV10. The values are those without spin. Any faces with which it leaves its phase are passed over, so its faces needn't be those that it has at other thicknesses.", "r²SCAN+rVV10": -5.863, "r²SCAN": -5.75, "PBEsol": -5.348, "LDA": -5.588}, {"member": "ZnO", "note": "Its faces have over 11 μC/cm² of uncancelled charge. The gap of the film is closed in r²SCAN+rVV10, so electrons may have moved between its faces or into empty states. Its k-mesh is then too coarse, so its energies and the vacuum's step are unsure, and no band edge is given. The bare film that its change counts from is only metastable, 0.14 J/m² over one that has left the phase, in r²SCAN+rVV10.", "r²SCAN+rVV10": -4.668, "r²SCAN": -4.608, "PBEsol": -4.208, "LDA": -4.168}], "agreement": {"margin": 0.03, "all methods": {"on_each_member's_sign": {"agree": 3, "disagree": 0}, "on_each_pair's_order": {"agree": 3, "disagree": 0}}, "r²SCAN against r²SCAN+rVV10": {"on_each_member's_sign": {"agree": 3, "disagree": 0}, "on_each_pair's_order": {"agree": 3, "disagree": 0}, "mean_difference": 0.0213, "mean_absolute_difference_as_percent_of_the_mean_size": 1.4, "mean_absolute_difference_in_changes_between_members_as_percent_of_their_mean_size": 4.8}, "PBEsol against r²SCAN+rVV10": {"on_each_member's_sign": {"agree": 3, "disagree": 0}, "on_each_pair's_order": {"agree": 3, "disagree": 0}, "mean_difference": 0.636, "mean_absolute_difference_as_percent_of_the_mean_size": 9.6, "mean_absolute_difference_in_changes_between_members_as_percent_of_their_mean_size": 10.3}, "LDA against r²SCAN+rVV10": {"on_each_member's_sign": {"agree": 3, "disagree": 0}, "on_each_pair's_order": {"agree": 3, "disagree": 0}, "mean_difference": 0.532, "mean_absolute_difference_as_percent_of_the_mean_size": 8.1, "mean_absolute_difference_in_changes_between_members_as_percent_of_their_mean_size": 11.9}}}, {"quantity": "the vacuum's level beside the polarisation's negative face, over that beside its positive one, in eV", "methods_and_checks": ["Single points, in VASP unless another code is named, on r²SCAN+rVV10 structures that the learned potential PET-MAD searched, at 0 K with static nuclei. One-shot HSE06 is HSE06's energy and levels on r²SCAN+rVV10's orbitals, without self-consistency. It hasn't been checked against measurements. A search with twice the effort, from another seed, found a lower form, by over 0.02 J/m², in 3 of 34 films with an ending or moved ions that keep their phase. The largest gain was 0.09 J/m², or 8% of their mean surface energy. The records give the forms so found, but a film with no such start may have missed as much. With hydrogen on the faces, the levels depend on which of several nearly tied arrangements is lowest. In 33 of our first 94 watered films with several forms, those within 0.1 eV of each other differed by over 0.5 eV in the vacuum's step, and by up to 1.9 eV, or 30% of an ionisation energy."], "members": [{"member": "AlN", "note": "It has left its phase, as it was cut. The bare film that its change counts from is only metastable, 0.69 J/m² over one that has left the phase, in r²SCAN+rVV10.", "r²SCAN+rVV10": -3.99, "r²SCAN": -4.02, "PBEsol": -3.8, "LDA": -3.8}, {"member": "GaN", "note": "A film that we count as having left this phase is 0.37 J/m² lower in r²SCAN+rVV10. Its faces have over 11 μC/cm² of uncancelled charge. The gap of the film is closed in r²SCAN+rVV10, so electrons may have moved between its faces or into empty states. Its k-mesh is then too coarse, so its energies and the vacuum's step are unsure, and no band edge is given. A triplet of the film lies 0.48 eV lower in r²SCAN+rVV10. The values are those without spin. Any faces with which it leaves its phase are passed over, so its faces needn't be those that it has at other thicknesses.", "r²SCAN+rVV10": 0.91, "r²SCAN": 0.91, "PBEsol": 0.73, "LDA": 0.79}, {"member": "ZnO", "note": "Its faces have over 11 μC/cm² of uncancelled charge. The gap of the film is closed in r²SCAN+rVV10, so electrons may have moved between its faces or into empty states. Its k-mesh is then too coarse, so its energies and the vacuum's step are unsure, and no band edge is given. The bare film that its change counts from is only metastable, 0.14 J/m² over one that has left the phase, in r²SCAN+rVV10.", "r²SCAN+rVV10": 1.85, "r²SCAN": 1.88, "PBEsol": 1.53, "LDA": 1.59}], "agreement": {"margin": 0.05, "all methods": {"on_each_member's_sign": {"agree": 3, "disagree": 0}, "on_each_pair's_order": {"agree": 3, "disagree": 0}}, "r²SCAN against r²SCAN+rVV10": {"on_each_member's_sign": {"agree": 3, "disagree": 0}, "on_each_pair's_order": {"agree": 3, "disagree": 0}, "mean_difference": 0.0, "mean_absolute_difference_as_percent_of_the_mean_size": 0.9, "mean_absolute_difference_in_changes_between_members_as_percent_of_their_mean_size": 1.0}, "PBEsol against r²SCAN+rVV10": {"on_each_member's_sign": {"agree": 3, "disagree": 0}, "on_each_pair's_order": {"agree": 3, "disagree": 0}, "mean_difference": -0.103, "mean_absolute_difference_as_percent_of_the_mean_size": 10.2, "mean_absolute_difference_in_changes_between_members_as_percent_of_their_mean_size": 8.7}, "LDA against r²SCAN+rVV10": {"on_each_member's_sign": {"agree": 3, "disagree": 0}, "on_each_pair's_order": {"agree": 3, "disagree": 0}, "mean_difference": -0.0633, "mean_absolute_difference_as_percent_of_the_mean_size": 8.4, "mean_absolute_difference_in_changes_between_members_as_percent_of_their_mean_size": 7.7}}}, {"quantity": "the polar shift in the film's middle, as a percentage of the crystal's", "methods_and_checks": ["Single points, in VASP unless another code is named, on r²SCAN+rVV10 structures that the learned potential PET-MAD searched, at 0 K with static nuclei. One-shot HSE06 is HSE06's energy and levels on r²SCAN+rVV10's orbitals, without self-consistency. It hasn't been checked against measurements. A search with twice the effort, from another seed, found a lower form, by over 0.02 J/m², in 3 of 34 films with an ending or moved ions that keep their phase. The largest gain was 0.09 J/m², or 8% of their mean surface energy. The records give the forms so found, but a film with no such start may have missed as much. With hydrogen on the faces, the levels depend on which of several nearly tied arrangements is lowest. In 33 of our first 94 watered films with several forms, those within 0.1 eV of each other differed by over 0.5 eV in the vacuum's step, and by up to 1.9 eV, or 30% of an ionisation energy."], "members": [{"member": "AlN", "note": "It has left its phase, as it was cut. The bare film that its change counts from is only metastable, 0.69 J/m² over one that has left the phase, in r²SCAN+rVV10."}, {"member": "GaN", "note": "A film that we count as having left this phase is 0.37 J/m² lower in r²SCAN+rVV10. Its faces have over 11 μC/cm² of uncancelled charge. The gap of the film is closed in r²SCAN+rVV10, so electrons may have moved between its faces or into empty states. Its k-mesh is then too coarse, so its energies and the vacuum's step are unsure, and no band edge is given. A triplet of the film lies 0.48 eV lower in r²SCAN+rVV10. The values are those without spin. Any faces with which it leaves its phase are passed over, so its faces needn't be those that it has at other thicknesses.", "r²SCAN+rVV10": 88.0}, {"member": "ZnO", "note": "Its faces have over 11 μC/cm² of uncancelled charge. The gap of the film is closed in r²SCAN+rVV10, so electrons may have moved between its faces or into empty states. Its k-mesh is then too coarse, so its energies and the vacuum's step are unsure, and no band edge is given. The bare film that its change counts from is only metastable, 0.14 J/m² over one that has left the phase, in r²SCAN+rVV10.", "r²SCAN+rVV10": 74.0}]}]}